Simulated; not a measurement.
{"formula": "ZrV5P3", "space_group": "P2_1/m", "property": "orbital make-up of the electronic states", "method": {"name": "r²SCAN, with Löwdin's projections of the states", "program": "our DFT code", "known_error": "In our tests on 61 crystals, our DFT code and VASP agreed within 0.05 eV on a centre and 1 point on a share nine times in ten, but another choice of orbitals often changes a share by 10 to 60% of itself, and typically moves a centre by 0.1 eV, or by 0.3 for an early metal's d and 0.7 for a metal's p."}, "notes": ["Our DFT code projects the states on free atoms' orbitals, made orthogonal by Löwdin's method, and our own script averages over energy, so counts and shares are approximate.", "A shell's centre is the mean energy of the middle 80% of its filled states, over all its element's atoms, and its marks are the means around their 10% and 90% points. Its count includes its share of the bonds, so a formally empty shell has one too.", "Energies are from the Fermi level, and states are counted down to −17 eV. A shell may have gaps between its marks, so its centre is a mean and needn't be a level. Weight in a distant band can pull a mark far out, and the centre too.", "Densities of states are of both spins, and are converged to about 5%, except beside narrow peaks and in dips. Those at the Fermi level are averaged over about 0.1 eV, so beside a steep edge they take in its tail.", "The rest of the states lies in shells that aren't named, such as most elements' outer s, or in no orbital, as between the atoms. Most metals' empty p shells aren't projected on, so their neighbours' counts and shares take in part of that weight."], "caution": "The crystal's structure or ground state is in some doubt; see the notes after the results.", "structure": {"cell": {"a": 7.471, "b": 3.337, "c": 9.998, "beta": 101.01}, "sites": [["Zr", "2e", 0.188, 0.25, 0.2763], ["V", "2e", 0.0803, 0.25, 0.5895], ["V", "2e", 0.376, 0.25, 0.0006], ["V", "2e", 0.4651, 0.25, 0.5865], ["V", "2e", 0.6952, 0.25, 0.2338], ["V", "2e", 0.8716, 0.25, 0.9902], ["P", "2e", 0.0906, 0.25, 0.8328], ["P", "2e", 0.5708, 0.25, 0.8249], ["P", "2e", 0.7506, 0.25, 0.4992]], "relaxed_in": "r²SCAN", "starting_structure": "a guess, made by putting other elements into another crystal's structure, and relaxing or resizing it with learned potentials"}, "values": {"filled_shells": {"Zr 4d": {"electrons_per_atom": 3.2, "centre_eV": -3.14, "lower_mark_eV": -7.9, "upper_mark_eV": -0.8}, "V 3d": {"electrons_per_atom": 4.1, "centre_eV": -2.23, "lower_mark_eV": -5.4, "upper_mark_eV": -0.6}, "P 3p": {"electrons_per_atom": 3.8, "centre_eV": -5.04, "lower_mark_eV": -6.6, "upper_mark_eV": -3.1}}, "states_at_the_fermi_level_per_eV_per_atom": 0.43, "mean_states_per_eV_per_atom_in_ranges_from_the_fermi_level": {"−1.5 to 0 eV": 0.6, "−0.3 to 0 eV": 0.45, "0 to 0.3 eV": 0.59, "0 to 1.5 eV": 0.98}, "shares_at_the_fermi_level_percent": {"V 3d": 76, "Zr 4d": 12, "P 3p": 5, "the rest": 7}, "states_at_the_fermi_level_per_eV_per_atom_of_its_element": {"Zr 4d": 0.47, "V 3d": 0.58, "P 3p": 0.065}}, "ground_state": {"method": "r²SCAN", "program": "our DFT code", "energy_above_hull_meV_per_atom": 2, "magnetic_order": "antiferromagnetic"}, "notes_on_the_results": {"notes": ["Within 1.5 eV of the Fermi level the density of states, per eV and atom and averaged over about 0.1 eV, is highest (1.55) at the upper end of that range. Within 1.5 eV of the Fermi level it is lowest (0.41) at −0.05 eV.", "The remaining notes are on the crystal's structure and ground state.", "DFT often gives a metal weak moments that the real one lacks, so this one's may not be real."]}, "run_times": {"this_property": ["Our DFT code, r²SCAN single point with density of states (18 atoms, 220 k-points, 1,260-point k-mesh for the density of states, spin-polarised): 6.8 min on 16 vCPUs (AMD EPYC)."]}}